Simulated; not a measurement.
{"subject": "Diffusion of N as an interstitial along the coincidence interface of C54 TiSi2(001) with Si-terminated 3C-SiC(111)", "series": ["Interstitials diffusing along the coincidence interface of C54 TiSi2(001) with Si-terminated 3C-SiC(111), in which the moving element changes", "Diffusion of N as an interstitial along interfaces of TiSi2 (C54), in which the liner or cap changes"], "method": "Plane-wave PAW r²SCAN, at a cutoff of 510 eV, with no spin–orbit coupling, zero-point energy, tunnelling or entropy. The periodic cell has 119 sites and one defect, 8.2 Å from its images. Its size is fixed, as are the atoms at its second interface, 14.9 Å away through the TiSi2 and 10.3 Å on the other side. The perfect crystal's cell has 96 sites, and meshes that are about as dense. A learned potential proposed the defect's forms and the hops between them, some of several atoms at once, from 4.5 Å into the TiSi2, where heights are negative, to 1.0 Å beyond the interface. The guest wasn't tried on the sites of the SiC or inside that, where it may lie lower. An optimiser of ours then relaxed on r²SCAN's forces the forms that might be lowest, and the forms and saddles of the lowest routes, aiming at 0.03 eV/Å, on 6 k-points and with a Gaussian smearing of 0.25 eV. Those runs had no spin. For some lesser hop it found only a path that stays under the route's top, and no saddle. Hops in which atoms pass from site to site in a ring round the cell, or that take an antisite about half its width from the rest of the defect, were left out. Each relaxed hop was traced from end to end, in steps that move no atom by more than about 1 Å, so a short one may have no points but its ends and its top. No frequencies were calculated. Each energy is a single point on 39 k-points, with a search for lower electronic states, extrapolated from a smearing of 0.15 eV. There the program solves a few k-points and interpolates to the rest, and the search's trials take a coarser mesh. The other methods are such single points on r²SCAN's deciding structures, on 39 k-points, scaled to their own volume of TiSi2: PBEsol (480 eV, lengths × 0.996) and RPBE (480 eV, lengths × 1.0114). Lengths, charges and moments are r²SCAN's. A route is a chain of hops that carries N on without end, at least partly along the named direction, and its migration barrier is its highest point over that defect's lowest form. Each migration barrier counts from the lowest state in its own cell, so where the interface binds the mover it can have a higher one than the crystal and still carry more.", "known_errors": "In random cases without a gap, a second search, twice as hard and on another potential, changed the easiest direction's value by 0.03 eV on average (2% of the mean value), and by over 0.1 eV in 4 of 32, and the other direction's by 0.02 eV on average (1% of the mean value), and by over 0.1 eV in 3 of 32. In tests, mostly of metals' grain boundaries, a new search in a cell of about twice the area changed the easiest direction's value by 0.15 eV on average (8% of the mean value), and by over 0.1 eV in 7 of 12, and the other direction's by 0.13 eV on average (6% of the mean value), and by over 0.1 eV in 3 of 11. One ordered boundary or interface at 0 K isn't a real one, which is more disordered and has many routes.", "lab_check": "This sort missed its lab check, of activation energies along wires' interfaces. Differences between liners or caps were off by 0.39 eV, or 128% of their measured size. Real liners and caps are often amorphous, and ours are crystals.", "clean_interface": {"method": "r²SCAN", "surface_cells_of_wire_and_partner": [3, 7], "angle_between_their_shortest_lattice_vectors_deg": 10.7, "wire_strain_percent": 0, "partner_principal_strains_percent": [1.6, 1.0], "wire_thickness_A": 14.9, "partner_thickness_A": 10.3, "wire_atoms_in_a_full_layer": 9, "wire_atoms_added_at_the_interface": 0, "wires_outer_layers": [{"atoms": 9, "spacing_from_the_partners_first_layer_A": 2.26}], "pairs_across_the_interface": {"Si-C": {"shortest_A": 3.11}, "Si-Si": {"shortest_A": 2.36, "within_2.66_A": {"pairs_per_nm2": 10.2, "mean_A": 2.51}}, "Ti-C": {"shortest_A": 2.49, "within_2.83_A": {"pairs_per_nm2": 3.4, "mean_A": 2.57}}, "Ti-Si": {"shortest_A": 2.61, "within_3.25_A": {"pairs_per_nm2": 15.3, "mean_A": 2.81}}}, "work_of_separation_J_m2": 2.83, "parted_face": "The faces keep the interface's own arrangement or number of atoms, so they aren't both perfect.", "work_of_adhesion_against_a_perfect_face_J_m2": 2.8, "work_of_parting_one_layer_within_the_wire_J_m2": 2.85, "found_by": "learned potentials' searches over translations and the number of the wire's formula units, with the lowest forms relaxed in r²SCAN. The orientation and termination were chosen, and the interface was kept sharp.", "antisites": "The clean interface already has Ti on a site of the crystal's Si (0.8 Å from the plane) and Si on a site of the crystal's Ti (1.4 Å from the plane). Sites here are named by their atoms in the clean cell. So a guest or vacancy in such an atom's place is really on the other sublattice, and its binding includes that antisite's removal, while the other element in its place restores the crystal's order."}, "in_the_perfect_crystal": [{"defect": "N as an interstitial", "searched": {"PET-MAD": {"starts": 41, "forms": 6, "paths": 241}, "r²SCAN": {"forms": 4, "paths": 4, "further_tops_looked_at": 47}}, "forms": [{"form": "A", "N": {"neighbours_A": {"Si": [1.74, 1.74], "Ti": [1.88]}, "next_atom_beyond_those_A": 2.3, "Voronoi_volume_A3": 9.1, "Bader_charge_e": -2.22}, "over_the_lowest_form_eV": {"r²SCAN": 0.0}}, {"form": "B", "N": {"neighbours_A": {"Si": [1.81, 1.84, 1.91], "Ti": [1.89]}, "next_atom_beyond_those_A": 2.32, "Voronoi_volume_A3": 8.7, "Bader_charge_e": -2.31}, "over_the_lowest_form_eV": {"r²SCAN": 0.62}}, {"form": "C", "N": {"neighbours_A": {"Si": [1.76, 1.84], "Ti": [1.87, 2.02]}, "next_atom_beyond_those_A": 2.55, "Voronoi_volume_A3": 9.0, "Bader_charge_e": -2.11}, "over_the_lowest_form_eV": {"r²SCAN": 0.73}}], "main_hops": [{"hop": 1, "between_forms": ["B", "C"], "atoms_that_move_A": [["N", 0.44]], "N_at_the_top": {"neighbours_A": {"Si": [1.76, 1.84], "Ti": [1.87, 2.02]}, "next_atom_beyond_those_A": 2.55, "Voronoi_volume_A3": 9.0, "Bader_charge_e": -2.11}, "top": "Its higher end, as no barrier was found between the two.", "top_over_its_two_ends_eV": {"r²SCAN": [0.11, 0.0]}, "top_over_the_lowest_form_eV": {"r²SCAN": 0.73}}, {"hop": 2, "between_forms": ["B", "B"], "atoms_that_move_A": [["N", 2.49]], "N_at_the_top": {"neighbours_A": {"Si": [1.69, 1.71]}, "next_atom_beyond_those_A": 2.15, "Voronoi_volume_A3": 9.5, "Bader_charge_e": -2.22}, "top_over_its_two_ends_eV": {"r²SCAN": [0.28, 0.28]}, "top_over_the_lowest_form_eV": {"r²SCAN": 0.91}}, {"hop": 3, "between_forms": ["B", "C"], "atoms_that_move_A": [["N", 1.72]], "N_at_the_top": {"neighbours_A": {"Si": [1.71, 1.96], "Ti": [1.84]}, "next_atom_beyond_those_A": 2.33, "Voronoi_volume_A3": 9.3, "Bader_charge_e": -2.02}, "top_over_its_two_ends_eV": {"r²SCAN": [0.31, 0.2]}, "top_over_the_lowest_form_eV": {"r²SCAN": 0.93}}], "lowest_route_in_any_direction": {"hops_in_a_repeat": 6, "repeat_A": 5.92, "highest_hop": 3, "migration_barrier_eV": {"r²SCAN": 0.93, "PBEsol": 0.81, "RPBE": 0.82}}}], "at_the_interface": [{"defect": "N as an interstitial", "searched": {"PET-MAD": {"starts": 224, "forms": 103, "paths": 970}, "r²SCAN": {"forms": 15, "paths": 8, "further_tops_looked_at": 34}}, "forms": [{"form": "A", "N": {"height_A": -0.41, "neighbours_A": {"Si": [1.72, 1.79, 1.81], "Ti": [2.11]}, "next_atom_beyond_those_A": 2.78, "Voronoi_volume_A3": 10.1, "Bader_charge_e": -2.38}, "over_the_lowest_form_eV": {"r²SCAN": 0.0}}, {"form": "B", "N": {"height_A": -0.47, "neighbours_A": {"Si": [1.74, 1.79, 1.82], "Ti": [2.21]}, "next_atom_beyond_those_A": 2.8, "Voronoi_volume_A3": 10.6, "Bader_charge_e": -2.35}, "over_the_lowest_form_eV": {"r²SCAN": 0.29}}, {"form": "C", "N": {"height_A": -0.33, "neighbours_A": {"Si": [1.71, 1.82], "Ti": [1.91, 2.01]}, "next_atom_beyond_those_A": 2.64, "Voronoi_volume_A3": 9.7, "Bader_charge_e": -2.16}, "over_the_lowest_form_eV": {"r²SCAN": 1.25}}, {"form": "D", "N": {"height_A": -2.48, "neighbours_A": {"Si": [1.78, 1.81, 1.9], "Ti": [2.18, 2.32]}, "next_atom_beyond_those_A": 2.9, "Voronoi_volume_A3": 9.2, "Bader_charge_e": -2.36}, "over_the_lowest_form_eV": {"r²SCAN": 1.56}}, {"form": "E", "N": {"height_A": -0.29, "neighbours_A": {"Si": [1.7, 1.77]}, "next_atom_beyond_those_A": 2.14, "Voronoi_volume_A3": 10.4, "Bader_charge_e": -2.2}, "atoms_between_sites": ["N", "Si"], "host_atoms_well_off_their_sites": 1, "over_the_lowest_form_eV": {"r²SCAN": 1.9}}, {"form": "F", "N": {"height_A": -1.52, "neighbours_A": {"Si": [1.78, 1.81, 1.86, 1.92]}, "next_atom_beyond_those_A": 3.09, "Voronoi_volume_A3": 9.7, "Bader_charge_e": -2.45}, "over_the_lowest_form_eV": {"r²SCAN": 2.03}}, {"form": "G", "N": {"height_A": -2.03, "neighbours_A": {"Si": [1.77, 1.88], "Ti": [1.93, 2.17, 2.18]}, "next_atom_beyond_those_A": 2.83, "Voronoi_volume_A3": 9.1, "Bader_charge_e": -2.13}, "over_the_lowest_form_eV": {"r²SCAN": 2.04}}, {"form": "H", "N": {"height_A": -2.46, "neighbours_A": {"Si": [1.74, 1.86], "Ti": [1.97, 2.08]}, "next_atom_beyond_those_A": 2.49, "Voronoi_volume_A3": 9.3, "Bader_charge_e": -2.14}, "over_the_lowest_form_eV": {"r²SCAN": 2.09}}], "main_hops": [{"hop": 1, "between_forms": ["G", "C"], "atoms_that_move_A": [["N", 1.87]], "N_at_the_top": {"height_A": -1.42, "neighbours_A": {"Si": [1.81], "Ti": [1.89]}, "next_atom_beyond_those_A": 2.18, "Voronoi_volume_A3": 10.5, "Bader_charge_e": -1.83}, "top_over_its_two_ends_eV": {"r²SCAN": [0.6, 1.38]}, "top_over_the_lowest_form_eV": {"r²SCAN": 2.63}}, {"hop": 2, "between_forms": ["E", "C"], "atoms_that_move_A": [["N", 1.86], ["Si", 0.95]], "N_at_the_top": {"height_A": -0.48, "neighbours_A": {"Si": [1.72, 2.12], "Ti": [1.96, 2.22]}, "next_atom_beyond_those_A": 2.51, "Voronoi_volume_A3": 10.0, "Bader_charge_e": -2.01}, "top_over_its_two_ends_eV": {"r²SCAN": [0.74, 1.38]}, "top_over_the_lowest_form_eV": {"r²SCAN": 2.64}}, {"hop": 3, "between_forms": ["F", "B"], "atoms_that_move_A": [["N", 2.45]], "N_at_the_top": {"height_A": -1.41, "neighbours_A": {"Si": [1.72, 1.86, 1.87]}, "next_atom_beyond_those_A": 2.29, "Voronoi_volume_A3": 10.0, "Bader_charge_e": -2.26}, "top_over_its_two_ends_eV": {"r²SCAN": [0.64, 2.38]}, "top_over_the_lowest_form_eV": {"r²SCAN": 2.68}}, {"hop": 4, "between_forms": ["D", "H"], "atoms_that_move_A": [["N", 2.22]], "N_at_the_top": {"height_A": -2.46, "neighbours_A": {"Si": [1.72], "Ti": [1.91, 1.92]}, "next_atom_beyond_those_A": 2.27, "Voronoi_volume_A3": 9.5, "Bader_charge_e": -1.9}, "top_over_its_two_ends_eV": {"r²SCAN": [1.18, 0.64]}, "top_over_the_lowest_form_eV": {"r²SCAN": 2.74}}], "lowest_route_along_[110]": {"hops_in_a_repeat": 7, "repeat_A": {"[110]": 7.12, "the normal to [110]": 4.13}, "highest_hop": 4, "migration_barrier_eV": {"r²SCAN": 2.74, "PBEsol": 2.28, "RPBE": 2.35}}, "lowest_route_along_the_normal_to_[110]": {"hops_in_a_repeat": 7, "repeat_A": {"[110]": 7.12, "the normal to [110]": 4.13}, "highest_hop": 4, "migration_barrier_eV": {"r²SCAN": 2.74, "PBEsol": 2.28, "RPBE": 2.35}}}], "result": {"in the perfect crystal": {"migration_barrier_eV": {"r²SCAN": 0.93, "PBEsol": 0.81, "RPBE": 0.82}}, "along [110]": {"migration_barrier_eV": {"r²SCAN": 2.74, "PBEsol": 2.28, "RPBE": 2.35}}, "along the normal to [110]": {"migration_barrier_eV": {"r²SCAN": 2.74, "PBEsol": 2.28, "RPBE": 2.35}}, "segregation_energy_eV_negative_if_bound": {"r²SCAN": -2.59, "PBEsol": -2.32, "RPBE": -2.38}, "easiest_top_over_the_lowest_state_in_the_perfect_crystal_eV": {"r²SCAN": 0.15, "PBEsol": -0.05, "RPBE": -0.03}, "easiest_direction_less_the_perfect_crystal_eV": {"r²SCAN": 1.8, "PBEsol": 1.47, "RPBE": 1.53}, "agreement": "The methods agree on the sign. In r²SCAN, PBEsol and RPBE the migration barrier is higher along the interface. They span 0.33 eV, or 18% of the largest.", "with_the_segregation_energy_counted": {"about": "That difference plus the segregation energy is the change in the activation energy of the flux that this defect carries, while it's dilute and in equilibrium with the perfect crystal. A strongly bound one soon fills its sites, and then gains less. Another defect may carry more.", "easiest_direction_less_the_perfect_crystal_eV": {"r²SCAN": -0.78, "PBEsol": -0.86, "RPBE": -0.85}, "agreement": "The methods agree on the sign. In r²SCAN, PBEsol and RPBE that flux has a lower activation energy along the interface. They span 0.08 eV, or 9% of the largest."}, "log10_rates": {"about": "The common logarithm of (kT/h) exp(−E/kT), per second, with that migration barrier as E. The prefactor is assumed, and entropies and correlation are left out, so it may be off by a few powers of ten. It's for a defect that is already there.", "at_100_C": {"easiest direction": {"r²SCAN": -24.1, "PBEsol": -17.9, "RPBE": -18.8, "spread": 6.2}, "perfect crystal": {"r²SCAN": 0.3, "PBEsol": 2.0, "RPBE": 1.8, "spread": 1.7}}, "at_400_C": {"easiest direction": {"r²SCAN": -7.4, "PBEsol": -3.9, "RPBE": -4.4, "spread": 3.5}, "perfect crystal": {"r²SCAN": 6.2, "PBEsol": 7.1, "RPBE": 7.0, "spread": 0.9}}}}, "structures": {"of": "N as an interstitial, at the interface, relaxed in r²SCAN", "cell_A": [[7.1153, 4.1324, 0.0], [-7.1577, 4.1324, 0.0], [-0.29, -1.2874, 25.1803]], "interface_at_z_A": 12.59, "symbols": "Ti Si Si Ti Si Si Ti Si Si Si Si Si Si Si Si Si C C C C C C C Ti Si Si Ti Si Si Ti Si Si Ti Si Si Ti Si Si Ti Si Si Ti Si Si Ti Si Si Ti Si Si Ti Si Si Ti Si Si Ti Si Si Ti Si Si Ti Si Si Ti Si Si Si Si Ti Si Ti Si Si Si Si Si Si Si Si C C C C C C C Si Si Si Si Si Si Si C C C C C C C Si Si Si Si Si Si Si C C C C C C C Si Si Ti N", "lowest_form_A": [[0.91, 5.34, 23.76], [0.93, 2.02, 23.76], [2.78, 3.62, 23.83], [-1.34, 1.06, 23.67], [5.71, 2.69, 23.83], [1.05, -0.41, 23.82], [3.35, 1.14, 23.97], [-3.17, 2.8, 23.84], [-1.38, 4.42, 23.72], [-0.02, -0.04, 21.26], [-4.13, 3.52, 21.3], [2.01, 2.32, 21.26], [-1.06, 2.91, 21.24], [-2.12, 5.86, 21.26], [4.02, 4.67, 21.3], [0.96, 5.28, 21.22], [0.28, 1.77, 21.86], [3.36, 1.15, 21.79], [2.33, 4.12, 21.94], [-0.73, 4.65, 21.86], [5.43, 3.49, 21.93], [-2.76, 2.28, 21.94], [-5.85, 2.92, 21.94], [0.07, 4.52, 0.61], [2.39, 3.1, 0.88], [2.48, 5.99, 0.74], [4.75, 4.54, 0.72], [0.01, 7.26, 0.78], [0.12, 1.78, 0.76], [-4.6, 4.49, 0.73], [-2.32, 3.02, 0.73], [-2.27, 5.95, 0.88], [2.41, 4.56, 2.9], [2.46, 1.76, 2.9], [4.79, 3.17, 2.9], [0.07, 0.4, 2.89], [0.08, 5.9, 2.85], [-4.76, 3.14, 2.89], [-2.33, 4.5, 2.88], [-2.26, 1.77, 2.89], [0.01, 3.15, 2.83], [1.24, 2.49, 4.99], [-3.54, 5.23, 5.01], [3.64, 3.88, 5.01], [-1.14, 6.62, 4.99], [1.2, 5.24, 5.03], [-5.85, 3.87, 5.02], [-3.5, 2.5, 5.0], [-1.14, 1.09, 4.98], [-1.09, 3.91, 4.98], [3.61, 2.51, 7.14], [-3.52, 3.91, 7.14], [-1.23, 5.25, 7.13], [1.17, 6.63, 7.2], [1.24, 3.87, 7.13], [3.56, 5.25, 7.09], [-1.14, 2.51, 7.05], [6.02, 3.91, 7.09], [1.22, 1.09, 7.12], [-4.71, 4.56, 9.33], [-2.34, 3.13, 9.19], [-2.34, 6.04, 9.3], [0.04, 4.58, 9.24], [2.38, 3.17, 9.3], [2.49, 5.95, 9.26], [4.77, 4.58, 9.18], [-0.12, 7.43, 9.37], [0.04, 1.8, 9.15], [-4.4, 3.08, 11.47], [-2.36, 1.74, 11.31], [2.48, 4.51, 11.52], [3.02, 2.01, 11.4], [5.43, 3.22, 11.68], [0.27, 5.78, 11.5], [-4.11, 3.46, 13.79], [-1.05, 2.86, 13.9], [-2.08, 5.73, 13.73], [2.07, 2.24, 13.69], [0.95, 5.26, 13.77], [0.08, -0.08, 13.72], [4.08, 4.68, 13.72], [-3.77, 5.22, 14.43], [-0.7, 4.62, 14.43], [5.44, 3.44, 14.26], [2.36, 4.05, 14.29], [-5.8, 2.86, 14.43], [0.35, 1.69, 14.37], [-2.74, 2.28, 14.44], [-2.75, 2.28, 16.3], [0.34, 1.69, 16.26], [-0.72, 4.65, 16.3], [-3.78, 5.24, 16.29], [2.35, 4.06, 16.23], [-5.8, 2.88, 16.29], [5.42, 3.46, 16.21], [-2.42, 4.06, 16.91], [0.66, 3.47, 16.87], [-0.39, 6.43, 16.88], [3.72, 2.89, 16.85], [-4.45, 1.68, 16.89], [1.69, 0.52, 16.91], [-1.37, 1.1, 16.86], [-1.38, 1.11, 18.75], [1.68, 0.53, 18.78], [0.64, 3.48, 18.75], [-2.43, 4.07, 18.78], [3.71, 2.9, 18.76], [-4.44, 1.7, 18.77], [-0.4, 6.45, 18.76], [-1.07, 2.88, 19.36], [2.0, 2.32, 19.37], [0.97, 5.26, 19.36], [-2.09, 5.86, 19.37], [4.04, 4.66, 19.4], [-4.12, 3.46, 19.4], [-0.02, -0.05, 19.38], [0.28, 3.03, 11.21], [0.7, 0.39, 11.33], [-2.16, 4.5, 11.28], [-1.21, 2.84, 12.18]], "top_of_the_easiest_route_A": [[0.91, 5.34, 23.76], [0.93, 2.02, 23.76], [2.78, 3.62, 23.83], [-1.34, 1.06, 23.67], [5.71, 2.69, 23.83], [1.05, -0.41, 23.82], [3.35, 1.14, 23.97], [-3.17, 2.8, 23.84], [-1.38, 4.42, 23.72], [-0.02, -0.04, 21.26], [-4.13, 3.52, 21.3], [2.01, 2.32, 21.26], [-1.06, 2.91, 21.24], [-2.12, 5.86, 21.26], [4.02, 4.67, 21.3], [0.96, 5.28, 21.22], [0.28, 1.77, 21.86], [3.36, 1.15, 21.79], [2.33, 4.12, 21.94], [-0.73, 4.65, 21.86], [5.43, 3.49, 21.93], [-2.76, 2.28, 21.94], [-5.85, 2.92, 21.94], [0.07, 4.49, 0.61], [2.4, 3.07, 0.88], [2.49, 5.97, 0.75], [4.75, 4.51, 0.73], [0.01, 7.23, 0.79], [0.12, 1.75, 0.77], [-4.6, 4.47, 0.73], [-2.32, 3.0, 0.74], [-2.26, 5.91, 0.88], [2.46, 4.52, 2.9], [2.5, 1.72, 2.91], [4.83, 3.13, 2.9], [0.1, 0.36, 2.9], [0.12, 5.86, 2.85], [-4.72, 3.1, 2.9], [-2.29, 4.46, 2.91], [-2.23, 1.74, 2.9], [0.05, 3.11, 2.85], [1.28, 2.42, 5.01], [-3.51, 5.18, 5.04], [3.68, 3.8, 5.01], [-1.1, 6.54, 4.99], [1.23, 5.15, 5.01], [-5.82, 3.81, 5.02], [-3.47, 2.45, 5.01], [-1.12, 1.01, 5.02], [-1.05, 3.82, 5.02], [3.73, 2.46, 7.21], [-3.44, 3.85, 7.18], [-1.11, 5.17, 7.15], [1.28, 6.54, 7.15], [1.34, 3.81, 7.13], [3.61, 5.18, 7.07], [-1.08, 2.4, 7.13], [6.14, 3.8, 7.09], [1.3, 1.0, 7.15], [-4.68, 4.5, 9.4], [-2.29, 3.07, 9.25], [-2.22, 5.85, 9.37], [0.14, 4.47, 9.28], [2.47, 3.12, 9.36], [2.57, 5.85, 9.29], [4.8, 4.55, 9.18], [0.34, 7.02, 9.36], [0.27, 1.89, 9.17], [-4.45, 2.98, 11.5], [-2.46, 1.71, 11.39], [2.43, 4.46, 11.58], [3.02, 1.98, 11.45], [5.3, 3.39, 11.87], [0.1, 5.63, 11.53], [-4.13, 3.51, 13.78], [-1.06, 2.97, 13.71], [-2.13, 5.73, 13.76], [2.04, 2.3, 13.7], [0.92, 5.32, 13.79], [0.04, -0.02, 13.71], [4.04, 4.75, 13.73], [-3.82, 5.26, 14.45], [-0.72, 4.68, 14.46], [5.4, 3.48, 14.25], [2.32, 4.11, 14.29], [-5.83, 2.93, 14.42], [0.3, 1.75, 14.32], [-2.75, 2.35, 14.4], [-2.76, 2.33, 16.27], [0.3, 1.74, 16.24], [-0.74, 4.68, 16.3], [-3.81, 5.27, 16.3], [2.32, 4.1, 16.22], [-5.83, 2.92, 16.28], [5.39, 3.5, 16.2], [-2.44, 4.09, 16.91], [0.64, 3.5, 16.87], [-0.42, 6.46, 16.88], [3.69, 2.93, 16.85], [-4.46, 1.73, 16.87], [1.65, 0.56, 16.9], [-1.4, 1.13, 16.84], [-1.4, 1.13, 18.75], [1.66, 0.56, 18.78], [0.63, 3.49, 18.75], [-2.44, 4.09, 18.78], [3.7, 2.92, 18.75], [-4.45, 1.73, 18.76], [-0.42, 6.47, 18.76], [-1.08, 2.9, 19.36], [1.99, 2.34, 19.37], [0.96, 5.27, 19.36], [-2.1, 5.87, 19.37], [4.03, 4.68, 19.4], [-4.14, 3.48, 19.4], [-0.03, -0.03, 19.38], [0.05, 3.12, 11.43], [0.68, 0.66, 11.31], [-2.24, 4.39, 11.4], [-1.02, -0.62, 10.13]]}, "run_times": ["search for forms and paths on the learned potential PET-MAD (120 atoms): 5,770 s on 16 vCPUs (Intel Xeon).", "r²SCAN relaxations of forms, paths and saddles in the DFT code, 52 runs (97 to 120 atoms): 70 to 2,055 s each on 8 vCPUs (AMD EPYC, AMD EPYC 9755, Intel Xeon, Intel Xeon 6975P-C).", "search for forms and paths on the learned potential PET-MAD, 25 runs (97 to 120 atoms): 2 to 1,858 s each on 8 vCPUs (AMD EPYC, Intel Xeon).", "r²SCAN single point, with a search for lower electronic states, in the DFT code, 20 runs (96 to 120 atoms): 374 to 1,442 s each on 8 vCPUs (AMD EPYC, AMD EPYC 9755, Intel Xeon).", "PBEsol stresses of the perfect crystal, for its lattice, in the DFT code (6 atoms): 76 s on 16 vCPUs (AMD EPYC).", "PBEsol single point, with a search for lower electronic states, in the DFT code, 7 runs (96 to 120 atoms): 216 to 489 s each on 8 vCPUs (AMD EPYC, AMD EPYC 9755, Intel Xeon).", "RPBE stresses of the perfect crystal, for its lattice, in the DFT code (6 atoms): 59 s on 16 vCPUs (AMD EPYC).", "RPBE single point, with a search for lower electronic states, in the DFT code, 7 runs (96 to 120 atoms): 206 to 418 s each on 8 vCPUs (AMD EPYC, AMD EPYC 9755, Intel Xeon)."]}